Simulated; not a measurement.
{"series": "Core-level shifts of As in 4H-SiC", "what_changes": "its site, its partner and the charge", "about": "These values are gathered from the members' own records, and the series may have further members that aren't given here. A pair of members is compared in the methods that have both. The methods disagree on it if two put it in opposite orders, each by more than any stated margin, and it's otherwise too close to tell if one is within that margin. Signs are counted likewise. A percentage is null where the mean size is within the margin. Agreement between methods doesn't show that they're right.", "quantities": [{"quantity": "its As 3d shift, against the line of As_Si(+1) in the same crystal, in eV", "methods_and_checks": ["Each is a ΔSCF shift in VASP, with a whole core hole, on r²SCAN's structure in a cell of 160 sites, and is positive for a higher binding energy. A small v is a vacancy. This method missed its lab check: r²SCAN's shifts of hosts' atoms were a mean 56% off those measured for the same bonds at surfaces, at interfaces and in films, mostly too large at charged defects and too small at neutral ones, and its shifts of guests were 89% off. That of Si–H in silicon had the wrong sign, and no metal's line was checked. This PAW file for As freezes the shallow 3d shell that holds the hole, which can put its shifts off, above all beside O or F. "], "members": [{"member": "Al_Si–As_Si(0)", "note": "The As has 4 C at 1.89 to 1.93 Å. The site of Si that holds Al is of kind 2 of 2, which has 4 C at 1.89 to 1.90 Å in the perfect crystal. The site of Si that holds As is of kind 1 of 2, which has 4 C at 1.88 to 1.89 Å in the perfect crystal.", "r²SCAN": -0.48, "HSE06": -0.48, "PBEsol": -0.47}, {"member": "As_Si–B_C(0)", "note": "The As has 1 B at 1.93 Å and 3 C at 1.94 to 1.95 Å. The site of C that holds B is of kind 2 of 2, which has 4 Si at 1.89 Å in the perfect crystal. The site of Si that holds As is of kind 2 of 2, which has 4 C at 1.89 to 1.90 Å in the perfect crystal.", "r²SCAN": -1.1, "HSE06": -1.1, "PBEsol": -1.04}, {"member": "As_Si–B_Si(0)", "note": "The As has 4 C at 1.93 to 1.94 Å. The site of Si that holds As is of kind 1 of 2, which has 4 C at 1.88 to 1.89 Å in the perfect crystal. The site of Si that holds B is of kind 2 of 2, which has 4 C at 1.89 to 1.90 Å in the perfect crystal.", "r²SCAN": -0.51, "HSE06": -0.52, "PBEsol": -0.49}, {"member": "As_Si–Be_Si(-1)", "note": "The As has 4 C at 1.88 to 1.95 Å. The site of Si that holds Be is of kind 2 of 2, which has 4 C at 1.89 to 1.90 Å in the perfect crystal. The site of Si that holds As is of kind 2 of 2, which has 4 C at 1.89 to 1.90 Å in the perfect crystal.", "r²SCAN": -0.96, "HSE06": -0.97, "PBEsol": -0.93}, {"member": "As_Si–C_Si(+1)", "note": "The As has 4 C at 1.92 to 1.98 Å. The site of Si that holds As is of kind 1 of 2, which has 4 C at 1.88 to 1.89 Å in the perfect crystal. The site of Si that holds C is of kind 1 of 2, which has 4 C at 1.88 to 1.89 Å in the perfect crystal.", "r²SCAN": -0.05, "HSE06": -0.04, "PBEsol": -0.03}, {"member": "As_Si–C_i(-1)", "note": "The As has 4 C at 1.74 to 1.94 Å. The site of Si that holds As is of kind 2 of 2, which has 4 C at 1.89 to 1.90 Å in the perfect crystal.", "r²SCAN": -1.91, "HSE06": -1.94, "PBEsol": -1.8}, {"member": "As_Si–Cl_C(+2)", "note": "The As has 3 C at 1.91 to 1.92 Å and 2 Si at 2.47 Å. The site of Si that holds As is of kind 2 of 2, which has 4 C at 1.89 to 1.90 Å in the perfect crystal. The site of C that holds Cl is of kind 2 of 2, which has 4 Si at 1.89 Å in the perfect crystal.", "r²SCAN": -1.36, "HSE06": -1.4, "PBEsol": -1.2}, {"member": "As_Si–Cl_C(0)", "note": "The As has 3 C at 1.91 to 1.92 Å and 3 Si at 2.52 Å. The site of Si that holds As is of kind 2 of 2, which has 4 C at 1.89 to 1.90 Å in the perfect crystal. The site of C that holds Cl is of kind 1 of 2, which has 4 Si at 1.88 to 1.90 Å in the perfect crystal. With the hole the lowest empty level lies only 0.13 eV in r²SCAN and 0.13 eV in PBEsol above the highest filled one, at this k-point. So some charge may have fallen towards that hole, or another final state may lie close by, and this shift is less sure.", "r²SCAN": -1.78, "HSE06": -1.81, "PBEsol": -1.65}, {"member": "As_Si–F_C(+2)", "note": "The As has 3 C at 1.95 to 1.98 Å. The site of C that holds F is of kind 2 of 2, which has 4 Si at 1.89 Å in the perfect crystal. The site of Si that holds As is of kind 2 of 2, which has 4 C at 1.89 to 1.90 Å in the perfect crystal.", "r²SCAN": -1.16, "HSE06": -1.16, "PBEsol": -0.99}, {"member": "As_Si–F_C(0)", "note": "The As has 3 C at 1.97 to 2.00 Å and 1 F at 2.56 Å. The site of Si that holds As is of kind 2 of 2, which has 4 C at 1.89 to 1.90 Å in the perfect crystal. The site of C that holds F is of kind 2 of 2, which has 4 Si at 1.89 Å in the perfect crystal.", "r²SCAN": -2.0, "HSE06": -1.99, "PBEsol": -1.84}, {"member": "As_Si–F_i(0)", "note": "The As has 4 C at 1.93 to 1.95 Å. The site of Si that holds As is of kind 1 of 2, which has 4 C at 1.88 to 1.89 Å in the perfect crystal.", "r²SCAN": -0.43, "HSE06": -0.42, "PBEsol": -0.4}, {"member": "As_Si–Ga_Si(0)", "note": "The As has 4 C at 1.89 to 1.93 Å. The site of Si that holds As is of kind 1 of 2, which has 4 C at 1.88 to 1.89 Å in the perfect crystal. The site of Si that holds Ga is of kind 2 of 2, which has 4 C at 1.89 to 1.90 Å in the perfect crystal.", "r²SCAN": -0.5, "HSE06": -0.51, "PBEsol": -0.49}, {"member": "As_Si–Ge_Si(+1)", "note": "The As has 4 C at 1.91 to 1.92 Å. The site of Si that holds As is of kind 1 of 2, which has 4 C at 1.88 to 1.89 Å in the perfect crystal. The site of Si that holds Ge is of kind 2 of 2, which has 4 C at 1.89 to 1.90 Å in the perfect crystal.", "r²SCAN": -0.02, "HSE06": -0.02, "PBEsol": -0.02}, {"member": "As_Si–H_i(0)", "note": "The As has 1 H at 1.89 Å and 4 C at 1.93 to 1.96 Å. The site of Si that holds As is of kind 1 of 2, which has 4 C at 1.88 to 1.89 Å in the perfect crystal.", "r²SCAN": -0.69, "HSE06": -0.69, "PBEsol": -0.68}, {"member": "As_Si–Mg_Si(-1)", "note": "The As has 4 C at 1.85 to 1.94 Å. The site of Si that holds Mg is of kind 1 of 2, which has 4 C at 1.88 to 1.89 Å in the perfect crystal. The site of Si that holds As is of kind 1 of 2, which has 4 C at 1.88 to 1.89 Å in the perfect crystal.", "r²SCAN": -0.96, "HSE06": -0.97, "PBEsol": -0.94}, {"member": "As_Si–N_C(0)", "note": "The As has 3 C at 1.96 to 1.98 Å. The site of Si that holds As is of kind 1 of 2, which has 4 C at 1.88 to 1.89 Å in the perfect crystal. The site of C that holds N is of kind 1 of 2, which has 4 Si at 1.88 to 1.90 Å in the perfect crystal.", "r²SCAN": -2.18, "HSE06": -2.18, "PBEsol": -1.99}, {"member": "As_Si–N_i(0)", "note": "The As has 4 C at 1.88 to 1.93 Å. The site of Si that holds As is of kind 2 of 2, which has 4 C at 1.89 to 1.90 Å in the perfect crystal.", "r²SCAN": -0.78, "HSE06": -0.79, "PBEsol": -0.75}, {"member": "As_Si–O_C(+1)", "note": "The As has 3 C at 1.95 to 1.97 Å. The site of C that holds O is of kind 1 of 2, which has 4 Si at 1.88 to 1.90 Å in the perfect crystal. The site of Si that holds As is of kind 1 of 2, which has 4 C at 1.88 to 1.89 Å in the perfect crystal.", "r²SCAN": -1.65, "HSE06": -1.64, "PBEsol": -1.49}, {"member": "As_Si–O_i(+1)", "note": "The As has 4 C at 1.89 to 1.93 Å. The site of Si that holds As is of kind 1 of 2, which has 4 C at 1.88 to 1.89 Å in the perfect crystal. The site of C that holds C and O is of kind 1 of 2, which has 4 Si at 1.88 to 1.90 Å in the perfect crystal.", "r²SCAN": -0.15, "HSE06": -0.15, "PBEsol": -0.14}, {"member": "As_Si–O_i(-1)", "note": "The As has 4 C at 1.94 Å. The site of Si that holds As is of kind 1 of 2, which has 4 C at 1.88 to 1.89 Å in the perfect crystal.", "r²SCAN": -0.82, "HSE06": -0.82, "PBEsol": -0.79}, {"member": "As_Si–P_Si(0)", "note": "The As has 4 C at 1.97 to 2.48 Å. The site of Si that holds As is of kind 1 of 2, which has 4 C at 1.88 to 1.89 Å in the perfect crystal. The site of Si that holds P is of kind 2 of 2, which has 4 C at 1.89 to 1.90 Å in the perfect crystal.", "r²SCAN": -2.14, "HSE06": -2.16, "PBEsol": -1.93}, {"member": "As_Si–S_C(+1)", "note": "The As has 3 C at 1.92 Å, 3 Si at 2.51 to 2.52 Å and 1 S at 2.67 Å. The site of Si that holds As is of kind 2 of 2, which has 4 C at 1.89 to 1.90 Å in the perfect crystal. The site of C that holds S is of kind 1 of 2, which has 4 Si at 1.88 to 1.90 Å in the perfect crystal.", "r²SCAN": -1.55, "HSE06": -1.59, "PBEsol": -1.41}, {"member": "As_Si–Sc_Si(0)", "note": "The As has 4 C at 1.88 to 1.94 Å. The site of Si that holds As is of kind 2 of 2, which has 4 C at 1.89 to 1.90 Å in the perfect crystal. The site of Si that holds Sc is of kind 1 of 2, which has 4 C at 1.88 to 1.89 Å in the perfect crystal.", "r²SCAN": -0.46, "HSE06": -0.45, "PBEsol": -0.45}, {"member": "As_Si–Si_C(-1)", "note": "The As has 3 C at 2.06 to 2.07 Å and 1 Si at 2.23 Å. The site of C that holds Si is of kind 1 of 2, which has 4 Si at 1.88 to 1.90 Å in the perfect crystal. The site of Si that holds As is of kind 1 of 2, which has 4 C at 1.88 to 1.89 Å in the perfect crystal. With the hole the far atoms feel only part of the charge that they do of a hole in the perfect crystal (54% in PBEsol). So some charge may have fallen towards that hole, or another final state may lie close by, and this shift is less sure.", "r²SCAN": -2.85, "HSE06": -2.87, "PBEsol": -2.63}, {"member": "As_Si–v_C(+1)", "note": "The As has 3 C at 1.97 Å. The empty site of C is of kind 1 of 2, which has 4 Si at 1.88 to 1.90 Å in the perfect crystal. The site of Si that holds As is of kind 2 of 2, which has 4 C at 1.89 to 1.90 Å in the perfect crystal.", "r²SCAN": -1.52, "HSE06": -1.51, "PBEsol": -1.38}, {"member": "As_Si–v_C(-1)", "note": "The As has 3 C at 1.99 to 2.00 Å. The empty site of C is of kind 2 of 2, which has 4 Si at 1.89 Å in the perfect crystal. The site of Si that holds As is of kind 2 of 2, which has 4 C at 1.89 to 1.90 Å in the perfect crystal.", "r²SCAN": -2.2, "HSE06": -2.18, "PBEsol": -2.06}, {"member": "As_Si–v_Si(-3)", "note": "The As has 4 C at 1.82 to 1.96 Å. The empty site of Si is of kind 1 of 2, which has 4 C at 1.88 to 1.89 Å in the perfect crystal. The site of Si that holds As is of kind 2 of 2, which has 4 C at 1.89 to 1.90 Å in the perfect crystal.", "r²SCAN": -1.96, "HSE06": -1.96, "PBEsol": -1.91}], "agreement": {"margin": 0.1, "all methods": {"on_each_member's_sign": {"agree": 25, "disagree": 0, "too_close_to_tell": 2}, "on_each_pair's_order": {"agree": 321, "disagree": 0, "too_close_to_tell": 30}}, "HSE06 against r²SCAN": {"on_each_member's_sign": {"agree": 25, "disagree": 0, "too_close_to_tell": 2}, "on_each_pair's_order": {"agree": 327, "disagree": 0, "too_close_to_tell": 24}, "mean_difference": -0.00556, "mean_absolute_difference_as_percent_of_the_mean_size": 1.0, "mean_absolute_difference_in_changes_between_members_as_percent_of_their_mean_size": 2.0}, "PBEsol against r²SCAN": {"on_each_member's_sign": {"agree": 25, "disagree": 0, "too_close_to_tell": 2}, "on_each_pair's_order": {"agree": 321, "disagree": 0, "too_close_to_tell": 30}, "mean_difference": 0.0841, "mean_absolute_difference_as_percent_of_the_mean_size": 7.1, "mean_absolute_difference_in_changes_between_members_as_percent_of_their_mean_size": 9.4}}}]}